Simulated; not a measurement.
{"series": "Pairs of Si on a site of Al with a defect on a site of O in θ-Al2O3, at the charge 0", "what_changes": "the partner", "about": "These values are gathered from the members' own records, and the series may have further members that aren't given here. A pair of members is compared in the methods that have both. The methods disagree on it if two put it in opposite orders, each by more than any stated margin, and it's otherwise too close to tell if one is within that margin. Signs are counted likewise. A percentage is null where the mean size is within the margin. Agreement between methods doesn't show that they're right.", "quantities": [{"quantity": "the relaxation volume, in Å³", "methods_and_checks": ["Plane-wave PAW DFT, from supercells' stresses, with each method on its own lattice. Against measurements, and as a share of their mean size, HSE06 missed the volumes of 12 dopants in Si, Ge, GaAs and diamond by 20% on average, the pressure shifts of 16 levels in Si, Ge, GaAs and InP by 19%, and the traceless dipoles of 6 defects in Si and diamond by 26%, with every clear sign right. Most of those levels' shifts are largely the band's own. No other host was checked, and so no oxide or nitride."], "members": [{"member": "N on a site of O", "HSE06": -0.5, "DD-r²SCAN": -0.4, "r²SCAN": -0.5}, {"member": "a vacancy of O", "HSE06": -2.7, "DD-r²SCAN": -2.7, "r²SCAN": -2.7}], "agreement": {"margin": 0.7, "all methods": {"on_each_member's_sign": {"agree": 1, "disagree": 0, "too_close_to_tell": 1}, "on_each_pair's_order": {"agree": 1, "disagree": 0}}, "DD-r²SCAN against HSE06": {"on_each_member's_sign": {"agree": 1, "disagree": 0, "too_close_to_tell": 1}, "on_each_pair's_order": {"agree": 1, "disagree": 0}, "mean_difference": 0.05, "mean_absolute_difference_as_percent_of_the_mean_size": 3.1, "mean_absolute_difference_in_changes_between_members_as_percent_of_their_mean_size": 4.5}, "r²SCAN against HSE06": {"on_each_member's_sign": {"agree": 1, "disagree": 0, "too_close_to_tell": 1}, "on_each_pair's_order": {"agree": 1, "disagree": 0}, "mean_difference": 0.0, "mean_absolute_difference_as_percent_of_the_mean_size": 0.0, "mean_absolute_difference_in_changes_between_members_as_percent_of_their_mean_size": 0.0}}}]}